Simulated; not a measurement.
{"material": "Fm-3m CaF₂(111) on I4/mmm Ca₂ZnN₂(110)", "family": "junctions of semiconductors and insulators", "design": {"substrate": "Ca2ZnN2", "film": "CaF2", "fit": 1}, "method": "One abrupt interface between two stoichiometric slabs in vacuum, at 0 K, with the film strained to the substrate. Indices are on the axes of each space group's standard setting. Each crystal was relaxed beforehand in r²SCAN+rVV10 in VASP. The learned potential PET-MAD ranked its faces and endings, and with D3 chose the arrangement, and but for magnetic metals and some other magnets set the film's thinning and inner displacements and each slab's far face, which DFT holds as they are. r²SCAN+rVV10 in our DFT code (PAW, 480 eV, dipole correction) relaxed up to 6 Å on each side of the interface, and the same atoms of each slab alone, for up to three pairs of endings. The values are those of the pair with the highest work of separation less the cost of its two cuts, which is the potential's less what the bare slabs gain in DFT. Band edges are those of the unstrained bulk crystals in HSE06, plus any spin–orbit shift from r²SCAN in VASP, lined up by the atoms' potentials in each slab's middle, and followed to the interface along any field there.", "check_against_measurements": {"summary": "The valence offsets were compared with published measurements on 103 pairs, whatever face was measured, and the conduction offsets on 40, many of them derived from measured gaps. They were 0.91 and 0.93 eV off (root mean square). Half of the valence offsets were within 0.38 eV, but 19 missed by over 1 eV, and the worst by 3.9 eV. Sorted afterwards, those with a face that is said to be made neutral by a partly filled plane, or with a warning of a field, did no better than predicting no change, and those with a gap of over 6 eV were about 1.2 eV off. The work and the dipole are unchecked. About a fifth of the library was added after this comparison: most of its magnets, ordered alloys and semimetals, every crystal of over 24 atoms, and those with Pr, Nd or a noble gas.", "properties": {"valence offset": {"bar": "missed, with a mean error in a change of 0.92 eV, against a bar of 0.35 and 1.76 for predicting no change", "least_change_taken_as_resolved": "0.95 eV"}, "conduction offset": {"bar": "missed, with a mean error in a change of 0.70 eV, against a bar of 0.35 and 1.42 for predicting no change", "least_change_taken_as_resolved": "0.95 eV"}}}, "known_limit": "Our DFT code often warns that a k-mesh, which is shifted off Γ, lacks the crystal's symmetry. For 107 bulk crystals with that warning, the HSE06 gaps were within 0.1 eV of VASP's. Its effect on the slabs is untested.", "warnings": ["Nothing tests how far the two crystals would react in time, or whether this interface could be grown. Other faces, endings or oxygen contents can give very different values."], "substrate": {"formula": "Ca2ZnN2", "space_group": "I4/mmm", "lattice_lengths_A": [3.563, 3.563, 12.53], "face": "(110)", "cells_in_the_ending": 1, "outer_planes_before_relaxing": "Ca₂ZnN₂, Ca₂ZnN₂ at 2.5 Å", "on_the_relaxed_bare_face": "each element's outermost atom lies at a depth of 0.0 Å for Zn, 0.1 Å for Ca and 0.1 Å for N", "hse06_gap_eV": 1.6, "r2scan_rvv10_gap_without_spin_orbit_coupling_eV": 0.94, "spin_orbit_coupling_included": true, "bare_ionisation_energy_eV": 4.17, "bare_electron_affinity_eV": 2.57}, "film": {"formula": "CaF2", "space_group": "Fm-3m", "lattice_lengths_A": [5.427, 5.427, 5.427], "face": "(111)", "cells_in_the_ending": 1, "outer_planes_before_relaxing": "F, Ca at 0.8 Å, F at 1.6 Å", "on_the_relaxed_bare_face": "each element's outermost atom lies at a depth of 0.0 Å for F and 0.8 Å for Ca", "note": "The lattice lengths are the unstrained crystal's, and the bare levels the strained film's.", "hse06_gap_eV": 9.49, "r2scan_rvv10_gap_without_spin_orbit_coupling_eV": 7.94, "spin_orbit_coupling_included": false, "bare_ionisation_energy_eV": 9.77, "bare_electron_affinity_eV": 0.27}, "fit": "5 cells of CaF₂(111) on 2 of Ca₂ZnN₂(110), with [1-21] along [1-1-1], in 63.1 Å² and 180 atoms; the film is strained by +2.4% and −3.3% in the plane and +0.7% along its normal", "values": {"valence_offset_eV": -5.61, "conduction_offset_eV": 2.28, "work_of_separation_J_per_m2": 0.65, "shortest_distance_across_A": 2.33, "interface_dipole_eV": -0.01, "alignment": "straddling (type I), with the lower conduction edge in Ca₂ZnN₂ and the higher valence edge in Ca₂ZnN₂"}, "standard_errors": {}, "definitions": {"valence_offset_eV": "The film's valence edge less the substrate's.", "conduction_offset_eV": "The film's conduction edge less the substrate's.", "work_of_separation_J_per_m2": "The energy to part the interface into two relaxed slabs, with the film still strained.", "shortest_distance_across_A": "The shortest distance between an atom of the substrate and one of the film.", "interface_dipole_eV": "How far joining raises the film's levels against the substrate's, from where a common vacuum level puts them."}, "search": ["the learned potential PET-MAD, with D3's dispersion, relaxed 32 placings, and has a work of separation of 0.80 J/m² for this one", "Ca₂ZnN₂ ends, before relaxing and in one cell of its face, in Ca₂ZnN₂, Ca₂ZnN₂ at 2.5 Å", "CaF₂ ends, before relaxing and in one cell of its face, in F, Ca at 0.8 Å, F at 1.6 Å"], "other_endings": [], "bonding": "shortest distance across 2.33 Å (F–Ca, the film's atom first); contacts within 1.17 times their covalent radii and 0.7 Å of both atoms' shortest: F–Ca 6.3 per nm² at 2.33–2.43 Å, Ca–Zn 1.6 per nm² at 3.27 Å", "structure": {"cell_A": [[2.52, 6.265, 0.0], [-7.559, 6.265, 0.0], [0.0, 0.0, 53.76]], "symbols": "Ca Ca Zn N N Ca Ca Zn N N Ca Ca Zn N N Ca Ca Zn N N Ca Ca Zn N N Ca Ca Zn N N Ca Ca Zn N N Ca Ca Zn N N Ca Ca Zn N N Ca Ca Zn N N Ca Ca Zn N N Ca Ca Zn N N Ca Ca Zn N N Ca Ca Zn N N Ca Ca Zn N N Ca Ca Zn N N Ca Ca Zn N N Ca Ca Zn N N F Ca F F Ca F F Ca F F Ca F F Ca F F Ca F F Ca F F Ca F F Ca F F Ca F F Ca F F Ca F F Ca F F Ca F F Ca F F Ca F F Ca F F Ca F F Ca F F Ca F F Ca F F Ca F F Ca F F Ca F F Ca F F Ca F F Ca F F Ca F F Ca F F Ca F", "substrate_atoms": 90, "positions_from_the_learned_potential_A": [[0.0, 4.16, 7.04], [-5.04, 8.37, 7.04], [-5.04, 12.53, 6.95], [-0.0, 1.82, 7.05], [-5.05, 10.7, 7.05], [-5.04, 10.49, 9.52], [-0.0, 2.04, 9.52], [-5.04, 6.26, 9.49], [-5.04, 8.09, 9.49], [-0.0, 4.44, 9.5], [0.0, 4.23, 12.02], [-5.04, 8.3, 12.02], [-7.56, 6.26, 12.02], [0.0, 1.83, 12.02], [-5.04, 10.7, 12.02], [-5.04, 10.49, 14.54], [0.0, 2.04, 14.54], [-5.04, 6.26, 14.54], [-5.04, 8.09, 14.54], [-0.0, 4.44, 14.54], [-0.0, 4.23, 17.05], [-5.04, 8.3, 17.05], [0.0, 0.0, 17.05], [0.0, 1.83, 17.05], [-5.04, 10.7, 17.05], [-5.04, 10.49, 19.57], [0.0, 2.04, 19.57], [-5.04, 6.26, 19.57], [-5.04, 8.09, 19.57], [-0.0, 4.44, 19.57], [0.0, 4.23, 22.09], [-5.04, 8.3, 22.09], [0.0, 0.0, 22.09], [0.0, 1.83, 22.09], [-5.04, 10.7, 22.09], [-5.03, 10.47, 24.6], [-0.02, 2.03, 24.6], [-5.04, 6.25, 24.6], [-5.04, 8.07, 24.6], [0.02, 4.45, 24.6], [0.03, 4.17, 27.08], [-5.04, 8.29, 27.06], [2.48, 6.17, 27.1], [-0.13, 1.72, 27.04], [-5.04, 10.6, 27.08], [-2.52, 10.43, 7.04], [-2.52, 2.1, 7.04], [-2.52, 6.26, 6.95], [-2.52, 8.09, 7.05], [-2.53, 4.44, 7.05], [-2.52, 4.23, 9.52], [-2.52, 8.3, 9.52], [0.0, 6.26, 9.49], [-0.0, 8.09, 9.49], [-5.04, 4.44, 9.5], [-5.04, 4.23, 12.02], [0.0, 8.3, 12.02], [-2.52, 6.26, 12.02], [-2.52, 8.09, 12.02], [-2.52, 4.44, 12.02], [-2.52, 4.23, 14.54], [-2.52, 8.3, 14.54], [-0.0, 6.26, 14.54], [0.0, 8.09, 14.54], [-5.04, 4.44, 14.54], [-5.04, 4.23, 17.05], [0.0, 8.3, 17.05], [-2.52, 6.26, 17.05], [-2.52, 8.09, 17.05], [-2.52, 4.44, 17.05], [-2.52, 4.23, 19.57], [-2.52, 8.3, 19.57], [0.0, 6.26, 19.57], [0.0, 8.09, 19.57], [-5.04, 4.44, 19.57], [-5.04, 4.23, 22.09], [0.0, 8.3, 22.09], [-2.52, 6.26, 22.09], [-2.52, 8.09, 22.09], [-2.52, 4.44, 22.09], [-2.52, 4.24, 24.59], [-2.51, 8.31, 24.61], [0.01, 6.27, 24.62], [-0.01, 8.1, 24.57], [-5.05, 4.43, 24.58], [-2.54, 10.45, 27.11], [-2.52, 2.18, 27.08], [-2.47, 6.35, 27.15], [-2.47, 8.18, 27.1], [-2.46, 4.54, 27.0], [-1.84, 8.83, 46.81], [-3.19, 10.49, 45.99], [-3.53, 4.66, 45.18], [-3.17, 10.45, 43.65], [-3.52, 4.61, 42.85], [-1.84, 8.8, 42.05], [-3.48, 4.56, 40.49], [-1.81, 8.75, 39.69], [-3.17, 10.44, 38.89], [-1.81, 8.74, 37.33], [-3.16, 10.43, 36.53], [-3.5, 4.6, 35.73], [-3.15, 10.39, 34.14], [-3.47, 4.52, 33.43], [-1.81, 8.69, 32.59], [-3.48, 4.41, 31.1], [-1.84, 8.62, 30.25], [-2.95, 10.49, 29.39], [-4.86, 6.33, 46.81], [-6.21, 7.99, 45.99], [-4.04, 8.42, 45.18], [-6.19, 7.94, 43.65], [-4.02, 8.37, 42.85], [-4.86, 6.3, 42.05], [-3.99, 8.32, 40.49], [-4.84, 6.25, 39.69], [-6.19, 7.94, 38.89], [-4.83, 6.23, 37.33], [-6.18, 7.92, 36.53], [-4.01, 8.36, 35.73], [-6.16, 7.89, 34.14], [-3.99, 8.35, 33.41], [-4.86, 6.23, 32.62], [-3.98, 8.38, 31.07], [-4.76, 6.2, 30.42], [-5.72, 7.87, 29.24], [-0.83, 1.31, 46.81], [-2.18, 2.98, 45.99], [-0.0, 3.41, 45.18], [-2.16, 2.93, 43.65], [0.01, 3.36, 42.85], [-0.83, 1.28, 42.05], [0.04, 3.31, 40.49], [-0.81, 1.24, 39.69], [-2.16, 2.93, 38.89], [-0.8, 1.22, 37.33], [-2.15, 2.91, 36.53], [0.02, 3.34, 35.73], [-2.1, 2.84, 34.14], [0.06, 3.29, 33.37], [-0.76, 1.25, 32.48], [0.12, 3.2, 30.81], [-0.76, 1.21, 30.11], [-2.24, 2.71, 29.37], [-5.37, 10.08, 46.81], [0.84, 5.48, 45.99], [-7.06, 5.92, 45.18], [0.86, 5.44, 43.65], [-7.04, 5.87, 42.85], [-5.37, 10.06, 42.05], [-7.01, 5.81, 40.49], [-5.34, 10.01, 39.69], [0.86, 5.43, 38.89], [-5.33, 9.99, 37.33], [0.87, 5.41, 36.53], [-7.03, 5.85, 35.73], [0.9, 5.38, 34.15], [-4.52, 12.08, 33.4], [-5.37, 10.06, 32.49], [-4.5, 12.07, 30.87], [-5.27, 10.05, 30.07], [0.58, 5.31, 29.13], [-1.34, 5.07, 46.81], [-2.69, 6.74, 45.99], [-0.51, 7.17, 45.18], [-2.67, 6.69, 43.65], [-0.49, 7.12, 42.85], [-1.34, 5.04, 42.05], [-0.46, 7.07, 40.49], [-1.31, 5.0, 39.69], [-2.66, 6.69, 38.89], [-1.3, 4.98, 37.33], [-2.65, 6.67, 36.53], [-0.48, 7.1, 35.73], [-2.63, 6.61, 34.13], [-0.45, 7.04, 33.37], [-1.28, 4.93, 32.54], [-0.38, 6.95, 30.99], [-1.39, 4.87, 30.26], [-2.7, 6.56, 29.66]], "relaxed_positions_A": [[0.0, 4.16, 7.04], [-5.04, 8.37, 7.04], [-5.04, 12.53, 6.95], [-0.0, 1.82, 7.05], [-5.05, 10.7, 7.05], [-5.04, 10.49, 9.52], [-0.0, 2.04, 9.52], [-5.04, 6.26, 9.49], [-5.04, 8.09, 9.49], [-0.0, 4.44, 9.5], [0.0, 4.23, 12.02], [-5.04, 8.3, 12.02], [-7.56, 6.26, 12.02], [0.0, 1.83, 12.02], [-5.04, 10.7, 12.02], [-5.04, 10.49, 14.54], [0.0, 2.04, 14.54], [-5.04, 6.26, 14.54], [-5.04, 8.09, 14.54], [0.0, 4.44, 14.54], [0.0, 4.23, 17.05], [-5.04, 8.3, 17.05], [0.0, 0.0, 17.05], [0.0, 1.83, 17.05], [-5.04, 10.7, 17.05], [-5.04, 10.49, 19.57], [0.0, 2.04, 19.57], [-5.04, 6.26, 19.57], [-5.04, 8.09, 19.57], [0.0, 4.44, 19.57], [0.0, 4.23, 22.09], [-5.04, 8.3, 22.09], [0.0, 0.0, 22.09], [0.0, 1.83, 22.09], [-5.04, 10.7, 22.09], [-5.04, 10.47, 24.6], [-0.02, 2.02, 24.6], [-5.05, 6.25, 24.6], [-5.05, 8.07, 24.61], [0.02, 4.44, 24.61], [0.03, 4.18, 27.06], [-5.05, 8.27, 27.06], [2.47, 6.16, 27.12], [-0.12, 1.72, 27.11], [-5.04, 10.59, 27.13], [-2.52, 10.43, 7.04], [-2.52, 2.1, 7.04], [-2.52, 6.26, 6.95], [-2.52, 8.09, 7.05], [-2.53, 4.44, 7.05], [-2.52, 4.23, 9.52], [-2.52, 8.3, 9.52], [0.0, 6.26, 9.49], [-0.0, 8.09, 9.49], [-5.04, 4.44, 9.5], [-5.04, 4.23, 12.02], [0.0, 8.3, 12.02], [-2.52, 6.26, 12.02], [-2.52, 8.09, 12.02], [-2.52, 4.44, 12.02], [-2.52, 4.23, 14.54], [-2.52, 8.3, 14.54], [0.0, 6.26, 14.54], [0.0, 8.09, 14.54], [-5.04, 4.44, 14.54], [-5.04, 4.23, 17.05], [0.0, 8.3, 17.05], [-2.52, 6.26, 17.05], [-2.52, 8.09, 17.05], [-2.52, 4.44, 17.05], [-2.52, 4.23, 19.57], [-2.52, 8.3, 19.57], [0.0, 6.26, 19.57], [0.0, 8.09, 19.57], [-5.04, 4.44, 19.57], [-5.04, 4.23, 22.09], [0.0, 8.3, 22.09], [-2.52, 6.26, 22.09], [-2.52, 8.09, 22.09], [-2.52, 4.44, 22.09], [-2.52, 4.26, 24.59], [-2.51, 8.3, 24.61], [0.01, 6.27, 24.63], [-0.01, 8.1, 24.59], [-5.05, 4.43, 24.6], [-2.55, 10.46, 27.1], [-2.52, 2.18, 27.08], [-2.47, 6.35, 27.18], [-2.47, 8.18, 27.16], [-2.45, 4.54, 27.07], [-1.84, 8.84, 46.76], [-3.18, 10.5, 45.94], [-3.53, 4.67, 45.14], [-3.16, 10.45, 43.6], [-3.51, 4.62, 42.8], [-1.84, 8.81, 42.0], [-3.48, 4.56, 40.44], [-1.81, 8.76, 39.64], [-3.16, 10.45, 38.84], [-1.8, 8.74, 37.28], [-3.15, 10.43, 36.48], [-3.5, 4.6, 35.69], [-3.15, 10.4, 34.13], [-3.47, 4.52, 33.38], [-1.81, 8.69, 32.58], [-3.48, 4.4, 31.09], [-1.84, 8.61, 30.19], [-2.94, 10.51, 29.4], [-4.86, 6.33, 46.76], [-6.21, 7.99, 45.94], [-4.03, 8.43, 45.14], [-6.19, 7.95, 43.6], [-4.01, 8.38, 42.8], [-4.86, 6.3, 42.0], [-3.98, 8.32, 40.44], [-4.83, 6.25, 39.64], [-6.19, 7.94, 38.84], [-4.82, 6.24, 37.28], [-6.18, 7.92, 36.48], [-4.0, 8.36, 35.69], [-6.15, 7.9, 34.13], [-3.98, 8.35, 33.35], [-4.84, 6.24, 32.61], [-3.97, 8.41, 31.05], [-4.76, 6.21, 30.4], [-5.72, 7.87, 29.25], [-0.83, 1.32, 46.76], [-2.18, 2.98, 45.94], [-0.0, 3.42, 45.14], [-2.16, 2.93, 43.6], [0.02, 3.36, 42.8], [-0.83, 1.29, 42.0], [0.05, 3.31, 40.44], [-0.8, 1.24, 39.64], [-2.16, 2.93, 38.84], [-0.79, 1.22, 37.28], [-2.15, 2.91, 36.48], [0.03, 3.35, 35.69], [-2.1, 2.85, 34.13], [0.07, 3.29, 33.3], [-0.75, 1.25, 32.48], [0.14, 3.2, 30.81], [-0.72, 1.21, 30.04], [-2.23, 2.7, 29.38], [-5.36, 10.09, 46.76], [0.85, 5.49, 45.94], [-7.05, 5.92, 45.14], [0.87, 5.44, 43.6], [-7.04, 5.87, 42.8], [-5.36, 10.06, 42.0], [-7.01, 5.82, 40.44], [-5.34, 10.01, 39.64], [0.87, 5.44, 38.84], [-5.33, 9.99, 37.28], [0.88, 5.42, 36.48], [-7.03, 5.85, 35.69], [0.9, 5.38, 34.14], [-4.52, 12.08, 33.34], [-5.36, 10.06, 32.5], [-4.5, 12.07, 30.88], [-5.26, 10.07, 29.98], [0.58, 5.31, 29.14], [-1.33, 5.08, 46.76], [-2.68, 6.74, 45.94], [-0.5, 7.17, 45.14], [-2.66, 6.69, 43.6], [-0.49, 7.12, 42.8], [-1.33, 5.05, 42.0], [-0.46, 7.07, 40.44], [-1.31, 5.0, 39.64], [-2.66, 6.69, 38.84], [-1.3, 4.98, 37.28], [-2.65, 6.67, 36.48], [-0.48, 7.11, 35.69], [-2.63, 6.61, 34.12], [-0.44, 7.04, 33.3], [-1.28, 4.93, 32.52], [-0.36, 6.95, 30.98], [-1.4, 4.84, 30.2], [-2.69, 6.55, 29.73]], "largest_force_eV_per_A": 0.03}, "run_times": ["structure search with the learned potential PET-MAD and D3 (180 atoms): 265 s on 16 vCPUs (AMD EPYC).", "r²SCAN+rVV10 potentials and edges of a bulk crystal in our DFT code, 2 runs (3 to 5 atoms): 7 to 9 s each on 16 vCPUs (Intel Xeon).", "HSE06 band edges of a bulk crystal in our DFT code, 2 runs (3 to 5 atoms): 5 to 6 s each on 16 vCPUs (AMD EPYC, Intel Xeon).", "r²SCAN+rVV10 relaxation of a slab in our DFT code, 3 runs (90 to 180 atoms): 80 to 813 s each on 16 vCPUs (Intel Xeon).", "r²SCAN+rVV10 single point of a slab in our DFT code, 3 runs (90 to 180 atoms): 34 to 275 s each on 16 vCPUs (Intel Xeon)."]}